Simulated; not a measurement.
{"property": "energy of slip along a plane", "host": "Os", "host_structure": "hcp", "slip": "slip by 1/3[-1 2 -1 0] on (1 0 -1 0)", "series": ["The slip by 1/3[-1 2 -1 0] on (1 0 -1 0) in hcp crystals", "Slip in hcp Os"], "definition": "It's the generalised stacking-fault energy: the excess over the perfect crystal, for each unit of area, as the crystal above a plane slips on that below. Its highest value is the unstable fault energy, and isn't a dislocation's Peierls barrier. On the straight path the atoms and the cell relax only along the normal. Its second half mirrors its first. On the free path they also relax sideways, at right angles to the vector. No atom relaxes along the vector, and the plane keeps its smallest cell, so a lower route may exist.", "method": "r²SCAN, with plane waves and PAW, in a leaning periodic cell of 18 atoms with no vacuum, and one slip plane in its 21 Å. The learned potential PET-MAD mapped 121 shifts, up to 1.0 Å to either side of the straight path. Its lowest route gave the free path's starts. The plane waves faded out smoothly about a cutoff of 540 eV, with Gaussian smearing of 0.2 eV, and energies are taken to zero width. It was relaxed on 17×11×2 k-points, and its energy is on 31×20×4. The DFT code's search for lower electronic states ran on each final structure, and included magnetic ones. PBEsol, RPBE and LDA repeated the highest points as single points on r²SCAN's structures, at 330, 330 and 330 eV. The structures were scaled by 0.997 for PBEsol, 1.010 for RPBE and 0.992 for LDA, which brings the pure host to that functional's own volume. There is no spin–orbit coupling, and no vibration or temperature. Neighbours are listed out to 3.26 Å, or to 1.22 times the nearest one's distance if that is more.", "known_errors": "The energy of slip hasn't been checked against measurements. Cells half as long again moved six curves' tops by 0.3% on average. A search on a wider grid, with about four times the points, found no lower unbroken path for any of 20 curves drawn at random.", "doubts": ["Some of these results are doubtful; see the notes after them."], "geometry_r2SCAN": {"vector_in_the_printed_cells_ang": [-2.738, 0.0, 0.0], "its_length_ang": 2.738, "gap_between_the_atomic_planes_ang": 1.581}, "straight_path": {"highest_energy_mJ_per_m2": {"r2SCAN": 1580, "PBEsol": 1599, "RPBE": 1437, "LDA": 1632}, "agreement": "The methods agree on the sign. They span 195, or 12% of their mean size.", "its_share_of_the_vector": 0.4, "steepest_slope_r2SCAN_GPa": 23.95, "curve_r2SCAN": {"share_of_the_vector": [0.1, 0.2, 0.3, 0.4, 0.5], "energy_mJ_per_m2": [325, 958, 1436, 1580, 1559], "restoring_stress_GPa": [20.86, 22.16, 11.19, 0.36, 0.0], "expansion_along_the_normal_ang": [0.03, 0.1, 0.17, 0.21, 0.22], "shortest_distance_across_the_plane_ang": ["Os–Os 2.65", "Os–Os 2.64", "Os–Os 2.63", "Os–Os 2.61", "Os–Os 2.60"]}, "at_the_highest_point_r2SCAN": {"on_the_coarser_mesh_mJ_per_m2": 1570, "nearest_inequivalent_atoms": [{"element": "Os", "height_ang": -4.05, "neighbours_ang": "8 Os at 2.679, 2 Os at 2.738, 2 Os at 2.752", "bader_charge_e": 0.0}, {"element": "Os", "height_ang": -3.25, "neighbours_ang": "2 Os at 2.628, 4 Os at 2.679, 2 Os at 2.738, 4 Os at 2.757", "bader_charge_e": 0.01}, {"element": "Os", "height_ang": -1.75, "neighbours_ang": "1 Os at 2.613, 2 Os at 2.628, 2 Os at 2.678, 4 Os at 2.708, 2 Os at 2.738", "bader_charge_e": 0.0}, {"element": "Os", "height_ang": -0.85, "neighbours_ang": "1 Os at 2.613, 4 Os at 2.708, 2 Os at 2.738, 2 Os at 2.758, 2 Os at 2.960, 2 Os at 3.203", "bader_charge_e": 0.0}], "cell_ang": [[2.738, 0.0, 0.0], [0.0, 4.318, 0.0], [0.274, 0.0, 21.551]], "atoms_ang": ["Os 2.738 3.238 0.719", "Os 1.369 1.079 1.508", "Os 1.369 3.238 3.079", "Os 2.738 1.079 3.877", "Os 2.738 3.238 5.467", "Os 1.369 1.079 6.269", "Os 1.369 3.238 7.768", "Os 2.738 1.079 8.663", "Os 1.643 3.238 10.367", "Os 0.274 1.079 11.262", "Os 0.274 3.238 12.761", "Os 1.643 1.079 13.564", "Os 1.643 3.238 15.154", "Os 0.274 1.079 15.952", "Os 0.274 3.238 17.522", "Os 1.643 1.079 18.312", "Os 1.643 3.238 19.895", "Os 0.274 1.079 20.686"]}}, "free_path": {"highest_energy_mJ_per_m2": {"r2SCAN": 1512, "PBEsol": 1527, "RPBE": 1374, "LDA": 1558}, "agreement": "The methods agree on the sign. They span 184, or 12% of their mean size.", "its_share_of_the_vector": 0.33, "curve_r2SCAN": {"share_of_the_vector": [0.1, 0.2, 0.3, 0.33, 0.4, 0.5, 0.6, 0.7, 0.8, 0.9], "energy_mJ_per_m2": [325, 958, 1436, 1512, 1342, 1161, 1342, 1436, 958, 325], "restoring_stress_GPa": [20.86, 22.18, 11.22, 7.28, -10.94, 0.0, 10.94, -11.22, -22.18, -20.86], "expansion_along_the_normal_ang": [0.03, 0.1, 0.17, 0.18, 0.19, 0.18, 0.19, 0.17, 0.1, 0.03], "move_to_the_side_ang": [0.0, 0.0, 0.0, 0.0, -0.59, -0.66, -0.59, 0.0, 0.0, 0.0], "shortest_distance_across_the_plane_ang": ["Os–Os 2.65", "Os–Os 2.64", "Os–Os 2.63", "Os–Os 2.63", "Os–Os 2.58", "Os–Os 2.66", "Os–Os 2.58", "Os–Os 2.63", "Os–Os 2.64", "Os–Os 2.65"]}, "at_the_highest_point_r2SCAN": {"on_the_coarser_mesh_mJ_per_m2": 1499, "nearest_inequivalent_atoms": [{"element": "Os", "height_ang": -4.03, "neighbours_ang": "4 Os at 2.679, 4 Os at 2.684, 2 Os at 2.738, 2 Os at 2.754", "bader_charge_e": 0.0}, {"element": "Os", "height_ang": -3.23, "neighbours_ang": "2 Os at 2.634, 4 Os at 2.679, 4 Os at 2.737, 2 Os at 2.759", "bader_charge_e": 0.01}, {"element": "Os", "height_ang": -1.72, "neighbours_ang": "1 Os at 2.629, 2 Os at 2.634, 2 Os at 2.684, 4 Os at 2.698, 2 Os at 2.738", "bader_charge_e": 0.0}, {"element": "Os", "height_ang": -0.86, "neighbours_ang": "1 Os at 2.629, 4 Os at 2.698, 4 Os at 2.737, 1 Os at 2.906, 1 Os at 2.911", "bader_charge_e": -0.01}, {"element": "Os", "height_ang": 0.86, "neighbours_ang": "1 Os at 2.629, 4 Os at 2.697, 4 Os at 2.737, 1 Os at 2.906, 1 Os at 2.911", "bader_charge_e": -0.01}], "cell_ang": [[2.738, 0.0, 0.0], [0.0, 4.318, 0.0], [0.465, -0.004, 21.525]], "atoms_ang": ["Os 2.738 3.338 0.712", "Os 1.369 1.179 1.503", "Os 1.369 3.337 3.073", "Os 2.738 1.179 3.867", "Os 2.738 3.338 5.462", "Os 1.369 1.179 6.262", "Os 1.369 3.337 7.771", "Os 2.738 1.179 8.632", "Os 1.835 3.334 10.359", "Os 0.465 1.175 11.220", "Os 0.465 3.334 12.729", "Os 1.835 1.175 13.529", "Os 1.835 3.334 15.124", "Os 0.465 1.175 15.919", "Os 0.465 3.334 17.489", "Os 1.835 1.175 18.280", "Os 1.835 3.334 19.864", "Os 0.465 1.175 20.653"]}}, "perfect_crystal_r2SCAN": {"space_group": "P6_3/mmc (194)", "unstrained_cell_to_which_the_indices_refer": {"a_ang": 2.738, "b_ang": 2.738, "c_ang": 4.318, "alpha": 90.0, "beta": 90.0, "gamma": 120.0}, "bulk_modulus_at_fixed_shape_and_sites_GPa": 427, "atoms": [{"element": "Os", "neighbours_ang": "6 Os at 2.676, 6 Os at 2.738", "bader_charge_e": 0.0}]}, "notes_on_the_results": {"doubts": ["The free path has a cusp or a jump between two of its points, so its true top may lie between them."]}, "run_times": ["r²SCAN relaxation of the perfect crystal, in the DFT code (2 atoms): 24 s on 8 vCPUs (AMD EPYC).", "a search of paths of slip on the learned potential PET-MAD (10 atoms): 45 s on 16 vCPUs (AMD EPYC).", "r²SCAN single points of the perfect crystal, in the DFT code (18 atoms): 1,171 s on 8 vCPUs (AMD EPYC).", "r²SCAN relaxations and single points along a slip, in the DFT code, in which at least one calculation stopped for want of memory, 4 runs (18 atoms): 1,018 to 11,191 s each on 16 vCPUs (AMD EPYC, AMD EPYC 9755, Intel Xeon Platinum 8488C).", "PBEsol search for the perfect crystal's volume, in the DFT code (2 atoms): 12 s on 8 vCPUs (AMD EPYC).", "PBEsol single points on r²SCAN's structures, in the DFT code (18 atoms): 33 s on one H100.", "RPBE search for the perfect crystal's volume, in the DFT code (2 atoms): 15 s on 8 vCPUs (AMD EPYC).", "RPBE single points on r²SCAN's structures, in the DFT code (18 atoms): 34 s on one H100.", "LDA search for the perfect crystal's volume, in the DFT code (2 atoms): 12 s on 8 vCPUs (AMD EPYC).", "LDA single points on r²SCAN's structures, in the DFT code (18 atoms): 31 s on one H100."]}